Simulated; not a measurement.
{"property": "segregation of a dopant, solute or vacancy to a planar fault", "host": "GaAs", "host_structure": "zinc-blende", "fault": "intrinsic stacking fault on (1 1 1)", "guest": "Y on a site of Ga, neutral", "series": ["Guests on sites of Ga at the intrinsic stacking fault on (1 1 1) in zinc-blende GaAs"], "definition": "A segregation energy is that of the cell with the guest at a site, less that with it at the reference, 12.7 Å from the fault's middle. A negative one means that the fault binds the guest. The record is for this charge alone, which needn't be the stable one.", "method": "r²SCAN in VASP 6.6.1, with plane waves and PAW, in a fixed periodic cell of 192 sites, in which the faults lie 26 Å apart and the guest 13.9 Å from its images. The learned potential PET-MAD, which knows no charge, relaxed 20 starts, with the guest or its neighbours pushed off each site. r²SCAN relaxed every atom, from each ideal site, shaken and without symmetry. It took the PAW files As, Ga and Y_sv, and our own optimiser moved the atoms. Any Bader charges are critic2's, on VASP's grid, and any moments are within the PAW spheres. The plane waves had a cutoff of 350 eV, with Gaussian smearing of 0.01 eV, and energies are taken to zero width. The k-mesh was 2×2×1, shifted off Γ. Each final structure was run with and without spin, unless it had closed shells and a gap of over 0.4 eV, and the lower state kept. HSE06 and PBEsol repeated the main sites as single points on r²SCAN's structures, at 350 and 350 eV. The structures were scaled by 1.002 for PBEsol, which brings the pure host to that functional's own volume. HSE06 began from r²SCAN's spin, at the one k-point (¼, ¼, ¼) and with a coarser grid for the orbitals, and its energies add r²SCAN's change from those to its own mesh and grid. There is no spin–orbit coupling, and no vibration or temperature. Neighbours are listed out to 3.00 Å, or to 1.22 times the nearest one's distance if that is more. The clean fault's and the perfect crystal's values are from smaller cells, with their own meshes and cutoffs.", "known_errors": "No segregation energy has been checked against a measurement. Wider or longer cells moved ten guests' energies by 0.003 eV (3%) on average, and at most by 0.019. A search with about three times the starts, and harder shakes, changed one of 32 cases drawn at random by over 0.01 eV: an interstitial H, by 0.08. None of those guests had a lone pair. Any checks and tests that are quoted were made in another program, our DFT code, on like cells. On 33 cases in semiconductors, the two programs' segregation energies differed on average by 0.005 eV (2%) in r²SCAN and 0.004 (2%) in HSE06, and at most by 0.04 of 1.5 eV.", "segregation_energy_on_the_site_nearest_the_fault's_middle_eV": {"r2SCAN": -0.199, "HSE06": -0.18, "PBEsol": -0.189}, "agreement": "The methods agree on the sign. They span 0.019, or 10% of their mean size.", "sites": [{"height_ang": 0.41, "segregation_energy_eV": {"r2SCAN": -0.199, "HSE06": -0.18, "PBEsol": -0.189}, "r2SCAN": {"without_the_guest": {"stacking": "hexagonal", "neighbours_ang": "3 As at 2.459, 1 As at 2.467"}, "neighbours_ang": "3 As at 2.720, 1 As at 2.740", "move_off_the_site_ang": 0.1, "bader_charge_e": 1.8, "gap_on_a_mesh_that_misses_the_band_edges_eV": 1.7}}, {"height_ang": -2.88, "segregation_energy_eV": {"r2SCAN": -0.08, "HSE06": -0.074, "PBEsol": -0.086}, "r2SCAN": {"without_the_guest": {"stacking": "hexagonal", "neighbours_ang": "3 As at 2.458, 1 As at 2.467"}, "neighbours_ang": "1 As at 2.706, 3 As at 2.715", "move_off_the_site_ang": 0.01, "bader_charge_e": 1.8, "gap_on_a_mesh_that_misses_the_band_edges_eV": 1.72}}, {"height_ang": 3.7, "segregation_energy_eV": {"r2SCAN": -0.126}, "r2SCAN": {"without_the_guest": {"stacking": "cubic", "neighbours_ang": "4 As at 2.457"}, "neighbours_ang": "3 As at 2.717, 1 As at 2.747", "move_off_the_site_ang": 0.13, "bader_charge_e": 1.8, "gap_on_a_mesh_that_misses_the_band_edges_eV": 1.71}}, {"height_ang": 10.25, "segregation_energy_eV": {"r2SCAN": -0.002}, "r2SCAN": {"without_the_guest": {"stacking": "cubic", "neighbours_ang": "4 As at 2.456"}, "neighbours_ang": "4 As at 2.714", "move_off_the_site_ang": 0.02, "bader_charge_e": 1.8, "gap_on_a_mesh_that_misses_the_band_edges_eV": 1.7}}, {"height_ang": -12.71, "role": "the reference", "stands_at_eV": 0.0, "r2SCAN": {"without_the_guest": {"stacking": "cubic", "neighbours_ang": "4 As at 2.456"}, "neighbours_ang": "4 As at 2.714", "move_off_the_site_ang": 0.02, "bader_charge_e": 1.8, "gap_on_a_mesh_that_misses_the_band_edges_eV": 1.7}}], "change_in_the_fault's_energy_for_each_percent_of_those_sites_mJ_per_m2": {"about": "It's an estimate for dilute guests spread at random, with no segregation. One part sums the energies on the 3 atomic planes of Ga nearest the fault, and is uncertain by about 0.2, from the reference alone. The other is from the fault's own stress, as each per cent changes the lattice by +0.153%, taken as alike along all axes.", "r2SCAN": -3.7, "its_parts": {"from_the_sites": -4.7, "from_the_lattice": 1.0}}, "relaxation_volume_at_the_reference_from_the_cell's_pressure_r2SCAN_ang3": 21.0, "clean_fault_r2SCAN": {"energy_mJ_per_m2": 51.6, "expansion_along_the_normal_ang": 0.034, "volume_for_each_site_ang3": 22.84}, "perfect_crystal_r2SCAN": {"space_group": "F-43m (216)", "unstrained_cell_to_which_the_indices_refer": {"a_ang": 5.672, "b_ang": 5.672, "c_ang": 5.672, "alpha": 90.0, "beta": 90.0, "gamma": 90.0}, "bulk_modulus_at_fixed_shape_and_sites_GPa": 74, "unstrained_gap_on_its_own_denser_mesh_eV": 0.98}, "structures_r2SCAN": {"about": "The atoms are those nearest the guest, in Å from it, with z along the fault's normal.", "cell_ang": [[12.032, -6.947, 0.0], [0.0, 13.893, 0.0], [0.0, 0.0, 26.231]], "at_a_height_of_0.41_ang": ["Y 0.000 0.000 0.000", "As -2.244 -1.299 -0.819", "As 0.006 2.594 -0.817", "As 2.248 -1.295 -0.815", "As 0.005 -0.001 2.740", "As 0.007 0.000 -3.964", "Ga -2.055 -1.190 -3.246", "Ga 0.007 2.381 -3.246", "Ga 2.069 -1.190 -3.244", "Ga -4.088 -0.014 0.101", "Ga -2.031 3.549 0.101", "Ga -2.052 -3.539 0.102", "Ga 2.060 -3.537 0.102", "Ga 2.041 3.549 0.102", "Ga 4.095 -0.012 0.102", "Ga -2.019 -1.169 3.439", "Ga 0.006 2.337 3.439", "Ga 2.030 -1.169 3.439"], "at_the_reference": ["Y 0.000 0.000 0.000", "As 2.206 1.274 -0.935", "As 0.000 0.000 2.714", "As 0.000 -2.548 -0.934", "As -2.207 1.274 -0.934", "Ga 4.076 0.010 -0.027", "Ga 2.047 3.525 -0.027", "Ga -2.029 -3.536 -0.027", "Ga 2.029 -3.536 -0.026", "Ga -4.077 0.010 -0.027", "Ga -2.048 3.525 -0.027", "Ga -2.037 -1.177 3.330", "Ga 2.038 -1.177 3.331", "Ga 0.000 2.353 3.330", "Ga -0.001 -2.365 -3.361", "Ga 2.048 1.184 -3.362", "Ga -2.051 1.184 -3.360"]}, "run_times": ["r²SCAN relaxation of the perfect crystal, in VASP (2 atoms): 119 s on 16 vCPUs (AMD EPYC).", "r²SCAN relaxation of a fault, with single points of it and of the perfect crystal, in VASP (16 atoms): 490 s on 32 vCPUs (AMD EPYC).", "a search of a guest's sites and forms on the learned potential PET-MAD (192 atoms): 156 s on 16 vCPUs (AMD EPYC).", "r²SCAN runs of the wide cell without a guest, in VASP, 2 runs (192 atoms): 641 to 1,644 s each on 32 vCPUs (AMD EPYC).", "r²SCAN relaxation and single point of a guest at one site, in VASP, 5 runs (192 atoms): 1,556 to 2,154 s each on 32 vCPUs (AMD EPYC).", "HSE06 single points on r²SCAN's structures, in VASP, 3 runs (192 atoms): 2,850 to 3,660 s each on 32 vCPUs (AMD EPYC).", "PBEsol search for the perfect crystal's volume, in VASP (2 atoms): 22 s on 16 vCPUs (Intel Xeon).", "PBEsol single points on r²SCAN's structures, in VASP, 3 runs (192 atoms): 262 to 297 s each on 32 vCPUs (AMD EPYC)."]}